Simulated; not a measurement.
{"series": "Reactions of Ir(CH2CHCH2)(CO)3 in the gas: exchange at Ir–CH2CHCH2", "what_changes": "the other molecule", "about": "These values are gathered from the members' own records, and the series may have further members that aren't given here. A pair of members is compared in the methods that have both. The methods disagree on it if two put it in opposite orders, each by more than any stated margin, and it's otherwise too close to tell if one is within that margin. Signs are counted likewise. A percentage is null where the mean size is within the margin. Agreement between methods doesn't show that they're right.", "quantities": [{"quantity": "the reaction's enthalpy at 298 K, in kJ/mol", "methods_and_checks": ["Single points in def2-TZVPD in PySCF, on ωB97X-D3(BJ) structures (or in a few cases ωB97X-V's) that the learned potential OrbMol-v2 proposed, with harmonic thermal terms. Each is one reaction of free molecules in the gas, which was listed by rule, and the pair may react faster in another way. Against measurements on small molecules, ωB97M-V missed three of our five marks. Its reaction enthalpies are off by 7 kJ/mol on average (8%) in 27 cases with no transition metal, which passed, and by 20 (24%) in 14 with one, which missed. Its 16 rates of abstraction are off threefold on average, which passed. Its 12 other rates are off twentyfold, and their changes between like cases by 106%, which missed. The worst are its only two of transition metals: Ti(NMe2)4 with NH3 is ten million times too slow, for no known reason, and Fe(CO)4 with H2, which changes spin, 20,000 times too fast. Its 20 activation energies are off by 7 kJ/mol (42%), which missed. In that order CCSD(T), which lacks that Ti case, is off by 6%, 16%, elevenfold, eightfold and 21%. Four more cases have no calculated rate. Nearly all the rates are of silanes and germanes, and none is of Mo, W, Ru, Rh or Ir, nor of an exchange between centres, a silylation, an addition to an oxo or a transfer of O."], "members": [{"member": "Ir(CH2CHCH2)(CO)3 + Al(CH3)3 → Ir(CH3)(CO)3 + Al(CH2CHCH2)(CH3)2", "note": "Its own record has doubts.", "ωB97M-V": 47.2, "PW6B95-D3(BJ)": 36.7, "PBE0-D3(BJ)": 46.5, "r²SCAN-D4": 43.9}, {"member": "Ir(CH2CHCH2)(CO)3 + AlCl3 → IrCl(CO)3 + Al(CH2CHCH2)Cl2", "note": "Its own record has doubts.", "ωB97M-V": 77.1, "PW6B95-D3(BJ)": 68.9, "PBE0-D3(BJ)": 79.3, "r²SCAN-D4": 81.9}, {"member": "Ir(CH2CHCH2)(CO)3 + AlH3 → IrH(CO)3 + AlH2(CH2CHCH2)", "ωB97M-V": -10.4, "PW6B95-D3(BJ)": -21.7, "PBE0-D3(BJ)": -12.6, "r²SCAN-D4": -16.6}, {"member": "Ir(CH2CHCH2)(CO)3 + BH3 → IrH(CO)3 + BH2CH2CHCH2", "note": "Its own record has doubts.", "ωB97M-V": -6.9, "PW6B95-D3(BJ)": -16.5, "PBE0-D3(BJ)": -9.3, "r²SCAN-D4": -7.9}, {"member": "Ir(CH2CHCH2)(CO)3 + CH3OH → Ir(CH3O)(CO)3 + CH3CHCH2", "ωB97M-V": 35.4, "PW6B95-D3(BJ)": 26.5, "PBE0-D3(BJ)": 41.9, "r²SCAN-D4": 27.8}, {"member": "Ir(CH2CHCH2)(CO)3 + HCOOH → Ir(HCOO)(CO)3 + CH3CHCH2", "ωB97M-V": -14.7, "PW6B95-D3(BJ)": -22.2, "PBE0-D3(BJ)": -5.9, "r²SCAN-D4": -17.0}, {"member": "Ir(CH2CHCH2)(CO)3 + HCl → IrCl(CO)3 + CH3CHCH2", "note": "Its own record has doubts.", "ωB97M-V": -57.2, "PW6B95-D3(BJ)": -65.7, "PBE0-D3(BJ)": -50.9, "r²SCAN-D4": -52.3}, {"member": "Ir(CH2CHCH2)(CO)3 + HI → IrI(CO)3 + CH3CHCH2", "note": "Its own record has doubts.", "ωB97M-V": -90.8, "PW6B95-D3(BJ)": -102.2, "PBE0-D3(BJ)": -89.3, "r²SCAN-D4": -85.2}, {"member": "Ir(CH2CHCH2)(CO)3 + N2H4 → Ir(NH2NH)(CO)3 + CH3CHCH2", "ωB97M-V": 27.1, "PW6B95-D3(BJ)": 17.3, "PBE0-D3(BJ)": 27.5, "r²SCAN-D4": 16.4}, {"member": "Ir(CH2CHCH2)(CO)3 + Si2H6 → Ir(SiH3)(CO)3 + SiH3CH2CHCH2", "note": "Its own record has doubts.", "ωB97M-V": -27.3, "PW6B95-D3(BJ)": -27.4, "PBE0-D3(BJ)": -16.9, "r²SCAN-D4": -15.0}, {"member": "Ir(CH2CHCH2)(CO)3 + Si2H6 → IrH(CO)3 + CH2CHCH2SiH2SiH3", "note": "Its own record has doubts.", "ωB97M-V": 12.8, "PW6B95-D3(BJ)": 9.6, "PBE0-D3(BJ)": 16.3, "r²SCAN-D4": 20.1}, {"member": "Ir(CH2CHCH2)(CO)3 + SiH2Cl2 → IrCl(CO)3 + SiH2ClCH2CHCH2", "note": "Its own record has doubts.", "ωB97M-V": 28.1, "PW6B95-D3(BJ)": 23.1, "PBE0-D3(BJ)": 32.3, "r²SCAN-D4": 35.1}, {"member": "Ir(CH2CHCH2)(CO)3 + SiH3N(CH3)2 → Ir(N(CH3)2)(CO)3 + SiH3CH2CHCH2", "note": "Its own record has doubts.", "ωB97M-V": 93.6, "PW6B95-D3(BJ)": 79.8, "PBE0-D3(BJ)": 83.0, "r²SCAN-D4": 71.6}, {"member": "Ir(CH2CHCH2)(CO)3 + SiH4 → Ir(SiH3)(CO)3 + CH3CHCH2", "note": "Its own record has doubts.", "ωB97M-V": -23.8, "PW6B95-D3(BJ)": -33.0, "PBE0-D3(BJ)": -26.3, "r²SCAN-D4": -20.4}, {"member": "Ir(CH2CHCH2)(CO)3 + Zn(C2H5)2 → Ir(C2H5)(CO)3 + Zn(CH2CHCH2)(C2H5)", "note": "Its own record has doubts.", "ωB97M-V": 53.0, "PW6B95-D3(BJ)": 45.0, "PBE0-D3(BJ)": 52.7, "r²SCAN-D4": 50.8}], "agreement": {"margin": 4.0, "all methods": {"on_each_member's_sign": {"agree": 15, "disagree": 0}, "on_each_pair's_order": {"agree": 93, "disagree": 3, "too_close_to_tell": 9}}, "PW6B95-D3(BJ) against ωB97M-V": {"on_each_member's_sign": {"agree": 15, "disagree": 0}, "on_each_pair's_order": {"agree": 100, "disagree": 0, "too_close_to_tell": 5}, "mean_difference": -8.33, "mean_absolute_difference_as_percent_of_the_mean_size": 20.6, "mean_absolute_difference_in_changes_between_members_as_percent_of_their_mean_size": 6.5}, "PBE0-D3(BJ) against ωB97M-V": {"on_each_member's_sign": {"agree": 15, "disagree": 0}, "on_each_pair's_order": {"agree": 99, "disagree": 1, "too_close_to_tell": 5}, "mean_difference": 1.67, "mean_absolute_difference_as_percent_of_the_mean_size": 10.3, "mean_absolute_difference_in_changes_between_members_as_percent_of_their_mean_size": 10.4}, "r²SCAN-D4 against ωB97M-V": {"on_each_member's_sign": {"agree": 15, "disagree": 0}, "on_each_pair's_order": {"agree": 94, "disagree": 2, "too_close_to_tell": 9}, "mean_difference": -0.667, "mean_absolute_difference_as_percent_of_the_mean_size": 16.6, "mean_absolute_difference_in_changes_between_members_as_percent_of_their_mean_size": 16.8}}}, {"quantity": "the enthalpy of the fastest path's highest saddle over the free reactants at 298 K, in kJ/mol", "methods_and_checks": ["Single points in def2-TZVPD in PySCF, on ωB97X-D3(BJ) structures (or in a few cases ωB97X-V's) that the learned potential OrbMol-v2 proposed, with harmonic thermal terms. Each is one reaction of free molecules in the gas, which was listed by rule, and the pair may react faster in another way. Against measurements on small molecules, ωB97M-V missed three of our five marks. Its reaction enthalpies are off by 7 kJ/mol on average (8%) in 27 cases with no transition metal, which passed, and by 20 (24%) in 14 with one, which missed. Its 16 rates of abstraction are off threefold on average, which passed. Its 12 other rates are off twentyfold, and their changes between like cases by 106%, which missed. The worst are its only two of transition metals: Ti(NMe2)4 with NH3 is ten million times too slow, for no known reason, and Fe(CO)4 with H2, which changes spin, 20,000 times too fast. Its 20 activation energies are off by 7 kJ/mol (42%), which missed. In that order CCSD(T), which lacks that Ti case, is off by 6%, 16%, elevenfold, eightfold and 21%. Four more cases have no calculated rate. Nearly all the rates are of silanes and germanes, and none is of Mo, W, Ru, Rh or Ir, nor of an exchange between centres, a silylation, an addition to an oxo or a transfer of O."], "members": [{"member": "Ir(CH2CHCH2)(CO)3 + Al(CH3)3 → Ir(CH3)(CO)3 + Al(CH2CHCH2)(CH3)2", "note": "Its own record has doubts.", "ωB97M-V": 64.7, "PW6B95-D3(BJ)": 58.2, "PBE0-D3(BJ)": 48.7, "r²SCAN-D4": 42.7}, {"member": "Ir(CH2CHCH2)(CO)3 + AlH3 → IrH(CO)3 + AlH2(CH2CHCH2)", "ωB97M-V": 7.5, "PW6B95-D3(BJ)": -5.1, "PBE0-D3(BJ)": 1.2, "r²SCAN-D4": -1.9}, {"member": "Ir(CH2CHCH2)(CO)3 + BH3 → IrH(CO)3 + BH2CH2CHCH2", "note": "Its own record has doubts.", "ωB97M-V": 36.4, "PW6B95-D3(BJ)": 26.5, "PBE0-D3(BJ)": 30.3, "r²SCAN-D4": 27.5}, {"member": "Ir(CH2CHCH2)(CO)3 + CH3OH → Ir(CH3O)(CO)3 + CH3CHCH2", "ωB97M-V": 83.3, "PW6B95-D3(BJ)": 79.4, "PBE0-D3(BJ)": 66.9, "r²SCAN-D4": 46.2}, {"member": "Ir(CH2CHCH2)(CO)3 + HCOOH → Ir(HCOO)(CO)3 + CH3CHCH2", "ωB97M-V": 104.5, "PW6B95-D3(BJ)": 98.0, "PBE0-D3(BJ)": 91.7, "r²SCAN-D4": 71.1}, {"member": "Ir(CH2CHCH2)(CO)3 + HCl → IrCl(CO)3 + CH3CHCH2", "note": "Its own record has doubts.", "ωB97M-V": 49.8, "PW6B95-D3(BJ)": 41.1, "PBE0-D3(BJ)": 27.8, "r²SCAN-D4": 15.5}, {"member": "Ir(CH2CHCH2)(CO)3 + HI → IrI(CO)3 + CH3CHCH2", "note": "Its own record has doubts.", "ωB97M-V": 31.8, "PW6B95-D3(BJ)": 20.6, "PBE0-D3(BJ)": 8.5, "r²SCAN-D4": 6.6}, {"member": "Ir(CH2CHCH2)(CO)3 + N2H4 → Ir(NH2NH)(CO)3 + CH3CHCH2", "ωB97M-V": 71.6, "PW6B95-D3(BJ)": 67.1, "PBE0-D3(BJ)": 49.8, "r²SCAN-D4": 30.5}, {"member": "Ir(CH2CHCH2)(CO)3 + Si2H6 → IrH(CO)3 + CH2CHCH2SiH2SiH3", "note": "Its own record has doubts.", "ωB97M-V": 88.1, "PW6B95-D3(BJ)": 89.3, "PBE0-D3(BJ)": 86.3, "r²SCAN-D4": 92.7}, {"member": "Ir(CH2CHCH2)(CO)3 + SiH2Cl2 → IrCl(CO)3 + SiH2ClCH2CHCH2", "note": "Its own record has doubts.", "ωB97M-V": 103.1, "PW6B95-D3(BJ)": 96.0, "PBE0-D3(BJ)": 105.0, "r²SCAN-D4": 112.4}, {"member": "Ir(CH2CHCH2)(CO)3 + SiH3N(CH3)2 → Ir(N(CH3)2)(CO)3 + SiH3CH2CHCH2", "note": "Its own record has doubts.", "ωB97M-V": 119.2, "PW6B95-D3(BJ)": 112.4, "PBE0-D3(BJ)": 109.1, "r²SCAN-D4": 102.6}, {"member": "Ir(CH2CHCH2)(CO)3 + SiH4 → Ir(SiH3)(CO)3 + CH3CHCH2", "note": "Its own record has doubts.", "ωB97M-V": 55.1, "PW6B95-D3(BJ)": 63.0, "PBE0-D3(BJ)": 51.5, "r²SCAN-D4": 55.9}], "agreement": {"margin": 4.0, "all methods": {"on_each_member's_sign": {"agree": 11, "disagree": 1}, "on_each_pair's_order": {"agree": 56, "disagree": 7, "too_close_to_tell": 3}}, "PW6B95-D3(BJ) against ωB97M-V": {"on_each_member's_sign": {"agree": 11, "disagree": 1}, "on_each_pair's_order": {"agree": 64, "disagree": 1, "too_close_to_tell": 1}, "mean_difference": -5.72, "mean_absolute_difference_as_percent_of_the_mean_size": 10.6, "mean_absolute_difference_in_changes_between_members_as_percent_of_their_mean_size": 15.3}, "PBE0-D3(BJ) against ωB97M-V": {"on_each_member's_sign": {"agree": 11, "disagree": 0, "too_close_to_tell": 1}, "on_each_pair's_order": {"agree": 61, "disagree": 0, "too_close_to_tell": 5}, "mean_difference": -11.5, "mean_absolute_difference_as_percent_of_the_mean_size": 17.4, "mean_absolute_difference_in_changes_between_members_as_percent_of_their_mean_size": 25.4}, "r²SCAN-D4 against ωB97M-V": {"on_each_member's_sign": {"agree": 11, "disagree": 0, "too_close_to_tell": 1}, "on_each_pair's_order": {"agree": 56, "disagree": 7, "too_close_to_tell": 3}, "mean_difference": -17.8, "mean_absolute_difference_as_percent_of_the_mean_size": 29.8, "mean_absolute_difference_in_changes_between_members_as_percent_of_their_mean_size": 51.3}}}]}